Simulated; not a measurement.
{"reaction": "Co(acac)2 + CH3 → Co(CH3C(O)CHC(CH2)O)(acac) + CH4", "what": "Abstraction in the gas: CH3 takes H from C.", "abbreviations": {"acac": "acetylacetonate, C5H7O2"}, "about": "One reaction of two uncharged molecules in the gas. The first is a precursor for atomic layer or chemical vapour deposition, a fragment of one or the product of its earlier exchanges, and the other a co-reactant, etchant, by-product or radical that it may meet. Such reactions run where doses overlap, and are only analogues of those on a surface. The reaction was listed by rule, so the same pair may react faster in another way, and its molecules may never have been made. Each is taken as a monomer, though some, such as BH3 and many of Al's, dimerise. Formulas show which atoms are joined, and no multiple bonds.", "method": {"program": "PySCF 2.15.1, in Gaussian basis sets with density fitting. Elements beyond Kr have scalar-relativistic core potentials, and lighter ones no relativity.", "search": "The learned potential OrbMol-v2 searched each molecule's shapes, conformers and spins. It sought the path from random guesses with the bonds half made, and by drawing the free molecules together, and followed each saddle down on both sides. Isomers of one complex are taken to interconvert freely.", "structures": "The lowest few forms of each molecule and the lowest path's saddles were relaxed in ωB97X-D3(BJ), in def2-TZVP with def2-SVP on C and H. So were that path's intermediates, and the reactants' complex and the deepest one where the potential binds them by over 34 kJ/mol, in one whole spin. That functional also gave the harmonic vibrations (by finite differences), the dipoles, the Mayer bond orders and the Hirshfeld charges, whose free atoms are spherical, spin-restricted Hartree–Fock ones.", "energies": "Single points on those structures in def2-TZVPD, with no counterpoise correction. ωB97M-V is the main method, and each molecule has the spin that is lowest in it. Open shells are unrestricted, and so is a singlet saddle, pair's complex or molecule with a partly filled d shell, where ωB97X-D3(BJ) finds that lower. Those states were tested for stability only in that functional, from which the others start. The d⁰ molecules of Cr, Ru and Os were tested too, unless a doubt says otherwise, but are taken as open shells only where all four functionals prefer that by 8 kJ/mol or more, since exact exchange favours it. Other singlet molecules are restricted and untested. r²SCAN has no exact exchange, and usually puts barriers too low. Spin–orbit coupling is left out, but for the levels of free O, OH and halogen atoms, which are from separate first-order PBE0 runs in our DFT code.", "thermal_terms": "Ideal gases at 1 bar, of rigid rotors with unscaled harmonic vibrations, each in one conformer. The entropy of modes under about 100 cm⁻¹ is damped by Grimme's formula. All the methods share these terms.", "rates": "Transition-state theory from the free reactants over each saddle, with Eckart's tunnelling. That is in series with their meeting, as hard spheres 5 Å across, and with the products' parting, by detailed balance with such a meeting (or for a single product, with its falling apart at kT/h). They're forward rates, in the limit of high pressure, with any complex in a steady state. An error of 10 kJ/mol changes one eightfold at 300 °C. The shared entropies' error can be tenfold too, and isn't in the spread."}, "known_errors": ["Against measurements on small molecules, ωB97M-V missed three of our five marks. Its reaction enthalpies are off by 7 kJ/mol on average (8%) in 27 cases with no transition metal, which passed, and by 20 (24%) in 14 with one, which missed. Its 16 rates of abstraction are off threefold on average, which passed. Its 12 other rates are off twentyfold, and their changes between like cases by 106%, which missed. The worst are its only two of transition metals: Ti(NMe2)4 with NH3 is ten million times too slow, for no known reason, and Fe(CO)4 with H2, which changes spin, 20,000 times too fast. Its 20 activation energies are off by 7 kJ/mol (42%), which missed. In that order CCSD(T), which lacks that Ti case, is off by 6%, 16%, elevenfold, eightfold and 21%. Four more cases have no calculated rate. Nearly all the rates are of silanes and germanes, and none is of Mo, W, Ru, Rh or Ir, nor of an exchange between centres, a silylation, an addition to an oxo or a transfer of O.", "In 47 random cases with a rate, most of them small, a separate search from other random starts gave one over ten times higher in 1 (2%), by 300,000 times, and over ten times lower in 2.", "DFT refines only the potential's lowest saddle for a stage, unless that fails. "], "molecules": {"Co(acac)2": {"spin": "quartet", "reacting_bonds": ["C–H 1.10 Å, order 0.95"], "charges_e": ["Co +0.43", "C -0.12"], "dipole_D": 0.01, "symmetry_number": 4}, "CH3": {"spin": "doublet", "dipole_D": 0.0, "symmetry_number": 6}, "Co(CH3C(O)CHC(CH2)O)(acac)": {"spin": "quintet", "charges_e": ["Co +0.42"], "dipole_D": 0.53, "symmetry_number": 1}, "CH4": {"spin": "singlet", "reacting_bonds": ["C–H 1.10 Å, order 1.00"], "dipole_D": 0.0, "symmetry_number": 12}}, "reaction_enthalpy_at_298_K_kJ_mol": {"ωB97M-V": -44.7, "PW6B95-D3(BJ)": -53.5, "PBE0-D3(BJ)": -48.9, "r²SCAN-D4": -52.9, "range": "8.8 kJ/mol, 18% of their mean size", "signs": "agree"}, "of_which_zero_point_kJ_mol": 5.0, "reaction_entropy_at_298_K_J_mol_K": -5.4, "ωB97M-V_reaction_free_energy_at_1_bar_kJ_mol": {"100 °C": -42.9, "200 °C": -42.5, "300 °C": -42.1, "400 °C": -41.6}, "paths": [{"whole_spin": "quintet", "tries": 224, "path": "The lowest found. A lower one may exist.", "stages": [{"saddle_between": "the reactants' complex and the products' complex, by descents on the potential, whose saddle is like this one", "imaginary_mode_cm-1": "1641i", "enthalpy_over_the_free_reactants_at_298_K_kJ_mol": {"ωB97M-V": 39.9, "PW6B95-D3(BJ)": 28.3, "PBE0-D3(BJ)": 22.7, "r²SCAN-D4": 21.0, "range": "18.9 kJ/mol, 68% of their mean size", "signs": "agree"}, "of_which_zero_point_kJ_mol": -2.4, "entropy_at_298_K_J_mol_K": -122.0, "parting": ["C–H 1.29 Å, order 0.56"], "forming": ["C–H 1.41 Å, order 0.49"], "charge_on_the_first_reactants_atoms_e": -0.02, "spin_on_them": 3.45, "structure_Å": "Co 0.00 0.00 0.00; C -0.71 3.86 1.55; H 0.31 4.27 1.43; H -1.44 4.64 1.31; H -0.81 3.58 2.61; C -0.85 2.63 0.70; O -0.03 1.69 0.96; C -1.85 2.60 -0.30; H -2.48 3.48 -0.40; C -2.11 1.52 -1.18; C -3.25 1.63 -2.12; H -3.11 1.04 -3.03; H -3.62 2.65 -2.30; H -4.21 1.03 -1.52; O -1.48 0.41 -1.20; C 3.59 -1.80 -1.32; H 4.27 -0.97 -1.07; H 3.40 -1.75 -2.40; H 4.08 -2.75 -1.08; C 2.29 -1.60 -0.58; O 1.69 -0.51 -0.83; C 1.85 -2.61 0.31; H 2.47 -3.49 0.41; C 0.66 -2.57 1.06; C 0.33 -3.73 1.97; H 0.25 -3.36 3.00; H 1.07 -4.53 1.92; H -0.66 -4.13 1.69; O -0.19 -1.62 1.07; C -5.23 0.33 -0.83; H -5.55 1.04 -0.06; H -4.69 -0.55 -0.45; H -5.98 0.11 -1.60"}], "lowest_complexes_found": [{"what": "the reactants' complex", "enthalpy_over_the_free_reactants_at_298_K_kJ_mol": {"ωB97M-V": -6.5, "PW6B95-D3(BJ)": -6.7, "PBE0-D3(BJ)": -5.6, "r²SCAN-D4": -5.8, "range": "1.1 kJ/mol, of values near zero", "signs": "agree"}, "entropy_at_298_K_J_mol_K": -82.1, "parting": ["C–H 1.10 Å, order 0.95"], "forming": ["C–H 4.08 Å, order 0.00"], "charge_on_the_first_reactants_atoms_e": 0.0, "spin_on_them": 3.04}]}], "rates": {"°C": [100, 200, 300, 400], "log10_rate_constant_cm3_per_molecule_and_s": {"ωB97M-V": [-17.6, -16.7, -16.0, -15.5], "PW6B95-D3(BJ)": [-16.0, -15.4, -14.9, -14.6], "PBE0-D3(BJ)": [-15.3, -14.8, -14.4, -14.1], "r²SCAN-D4": [-15.1, -14.6, -14.3, -14.0], "range": [2.5, 2.1, 1.7, 1.5]}, "ωB97M-V_log10_chance_per_collision": [-8.4, -7.5, -6.8, -6.4], "ωB97M-V_limited_at_300_°C_by": "a saddle", "ωB97M-V_tunnelling_factor_at_the_highest_saddle": [7.2, 3.2, 2.2, 1.7]}, "run_times": ["search over shapes, conformers and spins, with the learned potential OrbMol-v2, 2 runs (28 to 29 atoms): 114 to 211 s each on 16 vCPUs (AMD EPYC, Intel Xeon).", "ωB97X-D3(BJ) relaxations and vibrations, and single points in four functionals, in PySCF, 2 runs (28 to 29 atoms): 11,269 to 13,476 s each on 16 vCPUs (AMD EPYC, Intel Xeon).", "search over shapes, conformers and spins, with the learned potential OrbMol-v2, 2 runs (4 to 5 atoms): 9 to 13 s each on 4 vCPUs (AMD EPYC, Intel Xeon).", "ωB97X-D3(BJ) relaxations and vibrations, and single points in four functionals, in PySCF, 2 runs (4 to 5 atoms): 15 to 17 s each on 4 vCPUs (AMD EPYC).", "search for a reaction's path, with the learned potential OrbMol-v2, 2 runs (33 atoms): 751 to 1,533 s each on 16 vCPUs (AMD EPYC).", "ωB97X-D3(BJ) saddle search and vibrations, and single points in four functionals, in PySCF (33 atoms): 10,961 s on 16 vCPUs (AMD EPYC).", "ωB97X-D3(BJ) relaxation of a complex, its vibrations, and single points in four functionals, in PySCF (33 atoms): 13,465 s on 16 vCPUs (AMD EPYC)."]}